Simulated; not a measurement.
{"formula": "Fr3O4At", "space_group": "Imm2", "property": "relaxed structure and formation energy", "method": {"name": "r²SCAN+rVV10", "program": "our DFT code", "known_error": "On compounds with a large volume per atom in our tests, it missed measured formation enthalpies by 0.06 eV per atom and volumes by 1.7% on average."}, "notes": ["The values with spin–orbit coupling rest on a further run, with no atom moved. All the others leave it out. In our tests on six compounds, our DFT code and VASP differed by 0.01 eV per atom on average in the coupling's effect on the formation energy.", "The hull is built from a list of measured and predicted phases of these elements, in the same method. Most of those were relaxed by a learned potential and then loosely by DFT, which in a few left the potential's cell as it was.", "A label such as Fr1 counts that element's sites, in the structure's order.", "Our list of phases has no other structure of this formula, so none was compared.", "Nearly all the compounds of At and Fr from which the hull is built are copies of like elements' compounds, so a missing competing phase is likelier than usual.", "Spin–orbit coupling, left out unless a result names it, is strong in At. In our r²SCAN tests it raised four astatides' formation energies by 0.2 eV per At atom, lowered KAtF₄'s by as much, and narrowed the astatides' gaps by up to 0.9 eV.", "Astatine and francium have no stable isotopes, so this crystal is radioactive.", "The gap in r²SCAN+rVV10 is typically 20 to 30% too narrow, by our tests.", "With spin–orbit coupling a gap in r²SCAN+rVV10 is usually too narrow, so it needn't be nearer the real one than the gap without."], "values": {"formation_energy_eV_per_atom": -1.161, "energy_above_hull_meV_per_atom": 17, "band_gap_eV": 2.24, "gap_is_direct": false, "least_direct_gap_eV": 2.29, "density_g_per_cm3": 7.35, "volume_Å3_per_atom": 26.64, "magnetic_order": "none", "formation_energy_with_spin_orbit_eV_per_atom": -1.098, "band_gap_with_spin_orbit_eV": 2.08, "least_direct_gap_with_spin_orbit_eV": 2.13, "dimensions_of_bonding": 3, "is_polar": true, "nearest_neighbours_Å": {"O–At": 1.94, "Fr–O": 2.78}, "neighbours": {"Fr1": "4 O (2 at 2.78 and 2 at 3.02 Å) [FrO₄, all to one side, with angles of 80, 85 and 168°]", "Fr2": "8 O at 3.09 to 3.55 Å, 1 Fr at 3.95 Å and 4 At (1 at 4.09, 1 at 4.10 and 2 at 4.14 Å)", "O1": "1 At at 1.94 Å and 5 Fr (1 at 2.78, 2 at 3.32 and 2 at 3.55 Å)", "O2": "1 At at 2.06 Å and 5 Fr at 3.02 to 3.40 Å", "At": "4 O (2 at 1.94 and 2 at 2.06 Å) and 8 Fr (2 at 4.09, 2 at 4.10 and 4 at 4.14 Å)"}, "lowest_mixture_of_other_formulas": [{"formula": "Fr5O6At", "space_group": "C2/m", "share_of_atoms": 0.75, "formation_energy_eV_per_atom": -1.206, "structure_is_by_analogy": true}, {"formula": "FrAtO3", "space_group": "R3m", "share_of_atoms": 0.208, "formation_energy_eV_per_atom": -1.003, "structure_is_by_analogy": true}, {"formula": "FrAt", "space_group": "Pm-3m", "share_of_atoms": 0.042, "formation_energy_eV_per_atom": -1.557, "structure_is_by_analogy": true}], "energy_above_that_mixture_meV_per_atom": 17}, "structure": {"cell": {"a": 6.562, "b": 10.125, "c": 6.416}, "sites": [["Fr", "2a", 0, 0, 0], ["Fr", "4d", 0, 0.2488, 0.4747], ["O", "4c", 0.2716, 0, 0.6675], ["O", "4d", 0, 0.297, 0.9499], ["At", "2b", 0, 0.5, 0.9744]], "relaxed_in": "r²SCAN+rVV10", "before_relaxation": {"source": "a guess, made by putting other elements into another crystal's structure, with its cell estimated from like compounds, by learned potentials and a fit to DFT's volumes", "space_group": "Imm2", "cell": {"a": 6.754, "b": 10.206, "c": 6.49}, "sites": [["Fr", "2a", 0, 0, 0], ["Fr", "4d", 0, 0.2478, 0.4739], ["O", "4c", 0.2651, 0, 0.667], ["O", "4d", 0, 0.2926, 0.9513], ["At", "2b", 0, 0.5, 0.9736]]}}, "notes_on_the_results": {"notes": ["DFT reaches this structure both by itself and after a learned potential has taken the relaxation's first steps. No distortion of lower symmetry was looked for, except any that an order of spins or orbitals brings, so the crystal may be unstable against one.", "The formation energy is relative to bcc Fr (a calculated form, as the solid has never been made), O₂ molecules and solid At₂ (a calculated form, as the solid has never been made).", "The relaxed crystal is itself among the listed phases, one built by analogy with a form of Cs₃IO₄.", "No moments survive from a start with parallel spins.", "The band gap is indirect, from the zone-boundary point k = (0.5, 0.5, 0) to a point near k = (0.44, 0.07, 0). At their nearest, the two edges' k-points lie 0.28 Å⁻¹ apart. The least direct gap lies at the zone-boundary point k = (0.5, 0.5, 0). Here k is in the reciprocal axes of the conventional cell."]}, "run_times": {"relaxation_and_ground_state": ["The learned potential PET-MAD, first guess at the structure, which DFT may not use (8 atoms): 14 s on 4 vCPUs (AMD EPYC).", "Our DFT code, r²SCAN+rVV10 single point, 4 runs (8 atoms): from 37 s (3×3×3 k-mesh) to 94 s (48 k-points, spin-polarised) on 4 vCPUs (Intel Xeon), summing to 4.8 min.", "Our DFT code, r²SCAN+rVV10 relaxation, 2 runs (8 atoms): 2.1 min (3×3×3 k-mesh, 6 steps) and 4.6 min (48 k-points, 12 steps) on 4 vCPUs (Intel Xeon).", "Our DFT code, r²SCAN+rVV10 single point with band energies, 3 runs (8 atoms, 48 k-points): from 43 s (bands at 11 k-points) to 69 s (bands at 78 k-points) on 4 vCPUs (Intel Xeon), summing to 2.8 min.", "Our DFT code, r²SCAN+rVV10+SOC single point with band energies, 2 runs (8 atoms, 3×3×3 k-mesh): 34 s (bands at 10 k-points) and 4.8 min (with a search for the band edges over many further k-points) on 16 vCPUs (Intel Xeon).", "Together these used 2.4 vCPU-hours."]}}